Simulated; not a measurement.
{"property": "segregation of a dopant, solute or vacancy to a planar fault", "host": "ZnTe", "host_structure": "zinc-blende", "fault": "intrinsic stacking fault on (1 1 1)", "guest": "interstitial Cu, at a charge of +1", "series": ["Interstitials at the intrinsic stacking fault on (1 1 1) in zinc-blende ZnTe"], "definition": "A segregation energy is that of the cell with the guest at a site, less that with it at the reference, 12.3 Å from the fault's middle. A negative one means that the fault binds the guest. The cell has a uniform background of opposite charge, and no free carriers. The record is for this charge alone, which needn't be the stable one. The fault is polar: in r²SCAN an electron's potential energy steps by −0.018 eV across it, as the height rises towards the cation face. So a positive guest lies 0.018 eV higher anywhere above the fault, until free carriers screen the step. Its energies are shifted to count from the crystal on the other side, with the repeated cell's own field taken out. Every method takes r²SCAN's step, so they agree more than they otherwise would.", "method": "r²SCAN, with plane waves and PAW, in a fixed periodic cell of 192 sites, in which the faults lie 28 Å apart and the guest 15.0 Å from its images. The learned potential PET-MAD, which knows no charge, relaxed 24 starts, in the empty spheres and bonds near the fault and far from it. r²SCAN relaxed every atom from 20 starts, among them the potential's lowest forms, shaken and without symmetry. The plane waves faded out smoothly about a cutoff of 450 eV, with Gaussian smearing of 0.01 eV, and energies are taken to zero width. The k-mesh was 2×2×1, shifted off Γ. The DFT code's search for lower electronic states ran on each final structure, and included magnetic ones. HSE06 and PBEsol repeated the main sites as single points on r²SCAN's structures, at 360 and 360 eV. The structures were scaled by 0.992 for PBEsol, which brings the pure host to that functional's own volume. There is no spin–orbit coupling, and no vibration or temperature. Neighbours are listed out to 3.23 Å, or to 1.22 times the nearest one's distance if that is more.", "known_errors": "No segregation energy has been checked against a measurement. Wider or longer cells moved ten guests' energies by 0.003 eV (3%) on average, and at most by 0.019. A search with about three times the starts, and harder shakes, changed one of 32 cases drawn at random by over 0.01 eV: an interstitial H, by 0.08. None of those guests had a lone pair.", "segregation_energy_on_the_lowest_site_found_in_the_fault's_own_layers_eV": {"r2SCAN": -0.05, "HSE06": -0.033, "PBEsol": -0.048}, "agreement": "The methods agree on the sign. They span 0.017, or 39% of their mean size.", "sites": [{"height_ang": -0.09, "segregation_energy_eV": {"r2SCAN": -0.05, "HSE06": -0.033, "PBEsol": -0.048}, "r2SCAN": {"neighbours_ang": "3 Te at 2.590, 3 Zn at 2.628", "bader_charge_e": 0.2, "gap_on_a_mesh_that_misses_the_band_edges_eV": 2.07}}, {"height_ang": -1.72, "segregation_energy_eV": {"r2SCAN": -0.049}, "r2SCAN": {"neighbours_ang": "1 Zn at 2.503, 1 Te at 2.546, 2 Te at 2.596, 2 Zn at 2.653", "bader_charge_e": 0.19, "gap_on_a_mesh_that_misses_the_band_edges_eV": 2.2}}, {"height_ang": 3.45, "segregation_energy_eV": {"r2SCAN": -0.022}, "r2SCAN": {"neighbours_ang": "3 Te at 2.589, 3 Zn at 2.629", "bader_charge_e": 0.2, "gap_on_a_mesh_that_misses_the_band_edges_eV": 2.1}}, {"height_ang": -3.63, "segregation_energy_eV": {"r2SCAN": -0.007}, "r2SCAN": {"neighbours_ang": "3 Te at 2.591, 3 Zn at 2.627", "bader_charge_e": 0.21, "gap_on_a_mesh_that_misses_the_band_edges_eV": 2.07}}, {"height_ang": -4.91, "segregation_energy_eV": {"r2SCAN": 0.106}, "r2SCAN": {"neighbours_ang": "1 Te at 2.661, 3 Te at 2.691, 3 Zn at 3.071, 3 Zn at 3.127", "bader_charge_e": 0.29, "gap_on_a_mesh_that_misses_the_band_edges_eV": 2.02}}, {"height_ang": -5.28, "segregation_energy_eV": {"r2SCAN": -0.006}, "r2SCAN": {"neighbours_ang": "3 Te at 2.590, 3 Zn at 2.632", "bader_charge_e": 0.21, "gap_on_a_mesh_that_misses_the_band_edges_eV": 2.15}}, {"height_ang": 5.34, "segregation_energy_eV": {"r2SCAN": 0.007}, "r2SCAN": {"neighbours_ang": "3 Te at 2.593, 2 Zn at 2.625, 1 Zn at 2.634", "bader_charge_e": 0.21, "gap_on_a_mesh_that_misses_the_band_edges_eV": 2.18}}, {"height_ang": -11.96, "segregation_energy_eV": {"r2SCAN": 0.115}, "r2SCAN": {"neighbours_ang": "1 Te at 2.667, 3 Te at 2.690, 2 Zn at 3.075, 1 Zn at 3.081, 2 Zn at 3.116, 1 Zn at 3.121", "bader_charge_e": 0.29, "gap_on_a_mesh_that_misses_the_band_edges_eV": 1.98}}, {"height_ang": -12.34, "role": "the reference", "stands_at_eV": 0.0, "r2SCAN": {"neighbours_ang": "3 Te at 2.590, 3 Zn at 2.630", "bader_charge_e": 0.21, "gap_on_a_mesh_that_misses_the_band_edges_eV": 2.15}}], "clean_fault_r2SCAN": {"energy_mJ_per_m2": 22.3, "expansion_along_the_normal_ang": 0.034, "volume_for_each_site_ang3": 28.61}, "perfect_crystal_r2SCAN": {"space_group": "F-43m (216)", "unstrained_cell_to_which_the_indices_refer": {"a_ang": 6.114, "b_ang": 6.114, "c_ang": 6.114, "alpha": 90.0, "beta": 90.0, "gamma": 90.0}, "bulk_modulus_at_fixed_shape_and_sites_GPa": 50, "unstrained_gap_eV": 1.8}, "structures_r2SCAN": {"about": "The atoms are those nearest the guest, in Å from it, with z along the fault's normal.", "cell_ang": [[12.97, -7.488, 0.0], [0.0, 14.977, 0.0], [0.0, 0.0, 28.275]], "at_a_height_of_-0.09_ang": ["Cu 0.000 0.000 0.000", "Te 0.000 -2.559 -0.400", "Te 2.216 1.279 -0.400", "Te -2.216 1.280 -0.400", "Zn -2.223 -1.284 0.559", "Zn 2.223 -1.284 0.559", "Zn 0.000 2.568 0.559", "Zn 0.000 -2.497 -3.088", "Zn 2.163 1.249 -3.088", "Zn -2.163 1.249 -3.088", "Te -2.167 -1.251 3.195", "Te 2.167 -1.251 3.195", "Te 0.000 2.502 3.195", "Te 2.168 -1.251 -3.925", "Te -2.167 -1.251 -3.925", "Te 0.000 2.503 -3.925", "Zn 0.000 -2.489 4.093", "Zn -2.155 1.245 4.093", "Zn 2.156 1.245 4.093"], "at_the_reference": ["Cu 0.000 0.000 0.000", "Te -1.048 1.959 1.333", "Te 1.172 -1.886 1.333", "Te -1.046 -0.604 -2.292", "Zn 1.198 -1.877 -1.398", "Zn -1.027 1.977 -1.398", "Zn 1.196 0.690 2.241", "Te -3.171 -1.831 1.295", "Zn -3.216 -1.856 -1.346", "Zn -1.046 -3.109 2.207", "Zn -3.216 0.649 2.207", "Te 3.325 1.920 1.293", "Te 1.162 3.172 -2.246", "Te 3.328 -0.580 -2.246", "Zn 3.321 1.917 -1.358"]}, "run_times": ["r²SCAN relaxation of the perfect crystal, in the DFT code (2 atoms): 9 s on 8 vCPUs (AMD EPYC).", "r²SCAN relaxation of a fault, with single points of it and of the perfect crystal, in the DFT code, 2 runs (16 to 28 atoms): 59 to 115 s each on 16 vCPUs (AMD EPYC).", "a search of a guest's sites and forms on the learned potential PET-MAD (192 atoms): 186 s on 16 vCPUs (AMD EPYC).", "r²SCAN runs of the wide cell without a guest, in the DFT code, 2 runs (192 atoms): 59 to 347 s each on 16 vCPUs (Intel Xeon).", "r²SCAN relaxation and single point of a guest at one site, in the DFT code, 20 runs (193 atoms): 710 to 3,691 s each on 16 vCPUs (AMD EPYC, Intel Xeon).", "HSE06 single points on r²SCAN's structures, in the DFT code (193 atoms): 3,383 s on 32 vCPUs (Intel Xeon).", "PBEsol search for the perfect crystal's volume, in the DFT code (2 atoms): 5 s on 8 vCPUs (AMD EPYC).", "PBEsol single points on r²SCAN's structures, in the DFT code, 2 runs (193 atoms): 170 to 171 s each on 16 vCPUs (AMD EPYC)."]}